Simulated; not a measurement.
{"series": "Wet etching by H₂O₂ with NH₃, as an oxidant, with 3 further water molecules: MH–H with two M′H₃ groups", "what_changes": "the elements M and M′", "about": "These values are gathered from the members' own records, and the series may have further members that aren't given here. A pair of members is compared in the methods that have both. The methods disagree on it if two put it in opposite orders, each by more than any stated margin, and it's otherwise too close to tell if one is within that margin. Signs are counted likewise. A percentage is null where the mean size is within the margin. Agreement between methods doesn't show that they're right.", "quantities": [{"quantity": "the free-energy barrier at 25 °C, in kJ/mol, as the largest rise from the separate reactants, their complex or an intermediate", "methods_and_checks": ["Each cluster is a free molecule, whose name gives the bond that breaks after a dash, or as atoms 1 and 2 of its SMILES, and one step's rate isn't a film's etch rate. The functionals' values are def2-TZVPD single points by PySCF 2.15.1, in SMD water unless another continuum is named, on B3LYP-D4's structures, which a learned potential proposed, and with B3LYP-D4's vibrations. Any CCSD(T) is Psi4 1.11's DLPNO, with MP2's correction to the basis limit and ωB97M-V's solvation. The separate reactants are the cluster alone, and the etchant with its waters, each at 1 mol/L but for water, which is pure. Every method's barrier is along the path whose top is the lowest found by ωB97M-V, though it may start from a minimum beside that path, and every method's highest free energy is on that same path, which needn't be the lowest by the other methods. These calculations missed their check against measurements. ωB97M-V's barriers are 13 kJ/mol (17%) off on average for molecules in water, and order 49 of 53 clearly different pairs rightly, but its differences are about as far off as the measured ones are large. Against films' etch rates it's 27 kJ/mol (30%) off for Si, Ge and their compounds, and 44 (54%) too low for metals' oxides. It orders only 24 of 35 clear pairs of films rightly, and wrongly makes nitride faster than silica in dilute HF, and Ge slower than Si in H₂O₂.", "In our oxidations by peroxides, ωB97M-V is on average 14 kJ/mol (about 12% of the barrier) above CCSD(T) at 100 highest saddles whose O–O is over 1.7 Å, by up to 49, but on average level with it at 292 shorter ones. So a barrier with a long O–O is probably too high, and its choice between two mechanisms with unlike O–O lengths is unreliable.", "The products' complex is the lowest oxidised form that was found, which may lie further steps beyond the last saddle.", "The etchant's parts start together, and the cost of bringing them together from a dilute bath is left out."], "members": [{"member": "SiH(SiH₃)₂–H", "note": "Oxidation in several steps. Its zero leaves out the coming together of NH₃ and H₂O₂ from a dilute bath, whose free energy is +3 kJ/mol by ωB97M-V at 1 mol/L, from three waters round each.", "ωB97M-V": 112.9, "PBE0-D3(BJ)": 96.0, "r²SCAN-D4": 66.1, "LC-ωPBE-D3(BJ)": 132.8, "CCSD(T)": 104.7, "ωB97M-V in C-PCM": 115.4}, {"member": "SiH(GeH₃)₂–H", "note": "Oxidation in several steps. Its zero leaves out the coming together of NH₃ and H₂O₂ from a dilute bath, whose free energy is +3 kJ/mol by ωB97M-V at 1 mol/L, from three waters round each.", "ωB97M-V": 118.0, "PBE0-D3(BJ)": 100.4, "r²SCAN-D4": 66.6, "LC-ωPBE-D3(BJ)": 138.8, "ωB97M-V in C-PCM": 119.0}, {"member": "GeH(SiH₃)₂–H", "note": "Oxidation in one step. Its zero leaves out the coming together of NH₃ and H₂O₂ from a dilute bath, whose free energy is +3 kJ/mol by ωB97M-V at 1 mol/L, from three waters round each. Its record lists a doubt.", "ωB97M-V": 153.9, "PBE0-D3(BJ)": 128.2, "r²SCAN-D4": 99.0, "LC-ωPBE-D3(BJ)": 173.5, "ωB97M-V in C-PCM": 166.3}, {"member": "GeH(GeH₃)₂–H", "note": "Oxidation in one step. Its zero leaves out the coming together of NH₃ and H₂O₂ from a dilute bath, whose free energy is +3 kJ/mol by ωB97M-V at 1 mol/L, from three waters round each. Its record lists a doubt.", "ωB97M-V": 154.7, "PBE0-D3(BJ)": 125.7, "r²SCAN-D4": 91.6, "LC-ωPBE-D3(BJ)": 174.7, "ωB97M-V in C-PCM": 177.1}], "agreement": {"margin": 4.0, "all methods": {"on_each_member's_sign": {"agree": 4, "disagree": 0}, "on_each_pair's_order": {"agree": 4, "disagree": 1, "too_close_to_tell": 1}}, "PBE0-D3(BJ) against ωB97M-V": {"on_each_member's_sign": {"agree": 4, "disagree": 0}, "on_each_pair's_order": {"agree": 5, "disagree": 0, "too_close_to_tell": 1}, "mean_difference": -22.3, "mean_absolute_difference_as_percent_of_the_mean_size": 16.5, "mean_absolute_difference_in_changes_between_members_as_percent_of_their_mean_size": 27.5}, "r²SCAN-D4 against ωB97M-V": {"on_each_member's_sign": {"agree": 4, "disagree": 0}, "on_each_pair's_order": {"agree": 4, "disagree": 0, "too_close_to_tell": 2}, "mean_difference": -54.1, "mean_absolute_difference_as_percent_of_the_mean_size": 40.1, "mean_absolute_difference_in_changes_between_members_as_percent_of_their_mean_size": 32.5}, "LC-ωPBE-D3(BJ) against ωB97M-V": {"on_each_member's_sign": {"agree": 4, "disagree": 0}, "on_each_pair's_order": {"agree": 5, "disagree": 0, "too_close_to_tell": 1}, "mean_difference": 20.1, "mean_absolute_difference_as_percent_of_the_mean_size": 14.9, "mean_absolute_difference_in_changes_between_members_as_percent_of_their_mean_size": 2.3}, "ωB97M-V in C-PCM against ωB97M-V": {"on_each_member's_sign": {"agree": 4, "disagree": 0}, "on_each_pair's_order": {"agree": 4, "disagree": 0, "too_close_to_tell": 2}, "mean_difference": 9.58, "mean_absolute_difference_as_percent_of_the_mean_size": 7.1, "mean_absolute_difference_in_changes_between_members_as_percent_of_their_mean_size": 45.9}}}, {"quantity": "the path's highest free energy above the separate reactants at 25 °C, in kJ/mol", "methods_and_checks": ["Each cluster is a free molecule, whose name gives the bond that breaks after a dash, or as atoms 1 and 2 of its SMILES, and one step's rate isn't a film's etch rate. The functionals' values are def2-TZVPD single points by PySCF 2.15.1, in SMD water unless another continuum is named, on B3LYP-D4's structures, which a learned potential proposed, and with B3LYP-D4's vibrations. Any CCSD(T) is Psi4 1.11's DLPNO, with MP2's correction to the basis limit and ωB97M-V's solvation. The separate reactants are the cluster alone, and the etchant with its waters, each at 1 mol/L but for water, which is pure. Every method's barrier is along the path whose top is the lowest found by ωB97M-V, though it may start from a minimum beside that path, and every method's highest free energy is on that same path, which needn't be the lowest by the other methods. These calculations missed their check against measurements. ωB97M-V's barriers are 13 kJ/mol (17%) off on average for molecules in water, and order 49 of 53 clearly different pairs rightly, but its differences are about as far off as the measured ones are large. Against films' etch rates it's 27 kJ/mol (30%) off for Si, Ge and their compounds, and 44 (54%) too low for metals' oxides. It orders only 24 of 35 clear pairs of films rightly, and wrongly makes nitride faster than silica in dilute HF, and Ge slower than Si in H₂O₂.", "In our oxidations by peroxides, ωB97M-V is on average 14 kJ/mol (about 12% of the barrier) above CCSD(T) at 100 highest saddles whose O–O is over 1.7 Å, by up to 49, but on average level with it at 292 shorter ones. So a barrier with a long O–O is probably too high, and its choice between two mechanisms with unlike O–O lengths is unreliable.", "The products' complex is the lowest oxidised form that was found, which may lie further steps beyond the last saddle.", "The etchant's parts start together, and the cost of bringing them together from a dilute bath is left out."], "members": [{"member": "SiH(SiH₃)₂–H", "ωB97M-V": 112.9, "PBE0-D3(BJ)": 96.0, "r²SCAN-D4": 66.1, "LC-ωPBE-D3(BJ)": 132.8, "CCSD(T)": 104.7, "ωB97M-V in C-PCM": 115.4}, {"member": "SiH(GeH₃)₂–H", "ωB97M-V": 118.0, "PBE0-D3(BJ)": 100.4, "r²SCAN-D4": 66.6, "LC-ωPBE-D3(BJ)": 138.8, "ωB97M-V in C-PCM": 119.0}, {"member": "GeH(SiH₃)₂–H", "ωB97M-V": 153.9, "PBE0-D3(BJ)": 128.2, "r²SCAN-D4": 99.0, "LC-ωPBE-D3(BJ)": 173.5, "ωB97M-V in C-PCM": 166.3}, {"member": "GeH(GeH₃)₂–H", "ωB97M-V": 154.7, "PBE0-D3(BJ)": 125.7, "r²SCAN-D4": 91.6, "LC-ωPBE-D3(BJ)": 174.7, "ωB97M-V in C-PCM": 177.1}], "agreement": {"margin": 4.0, "all methods": {"on_each_member's_sign": {"agree": 4, "disagree": 0}, "on_each_pair's_order": {"agree": 4, "disagree": 1, "too_close_to_tell": 1}}, "PBE0-D3(BJ) against ωB97M-V": {"on_each_member's_sign": {"agree": 4, "disagree": 0}, "on_each_pair's_order": {"agree": 5, "disagree": 0, "too_close_to_tell": 1}, "mean_difference": -22.3, "mean_absolute_difference_as_percent_of_the_mean_size": 16.5, "mean_absolute_difference_in_changes_between_members_as_percent_of_their_mean_size": 27.5}, "r²SCAN-D4 against ωB97M-V": {"on_each_member's_sign": {"agree": 4, "disagree": 0}, "on_each_pair's_order": {"agree": 4, "disagree": 0, "too_close_to_tell": 2}, "mean_difference": -54.1, "mean_absolute_difference_as_percent_of_the_mean_size": 40.1, "mean_absolute_difference_in_changes_between_members_as_percent_of_their_mean_size": 32.5}, "LC-ωPBE-D3(BJ) against ωB97M-V": {"on_each_member's_sign": {"agree": 4, "disagree": 0}, "on_each_pair's_order": {"agree": 5, "disagree": 0, "too_close_to_tell": 1}, "mean_difference": 20.1, "mean_absolute_difference_as_percent_of_the_mean_size": 14.9, "mean_absolute_difference_in_changes_between_members_as_percent_of_their_mean_size": 2.3}, "ωB97M-V in C-PCM against ωB97M-V": {"on_each_member's_sign": {"agree": 4, "disagree": 0}, "on_each_pair's_order": {"agree": 4, "disagree": 0, "too_close_to_tell": 2}, "mean_difference": 9.58, "mean_absolute_difference_as_percent_of_the_mean_size": 7.1, "mean_absolute_difference_in_changes_between_members_as_percent_of_their_mean_size": 45.9}}}]}